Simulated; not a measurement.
{"reaction": "TaHCp2 + SiH2Cl2 → TaH(SiH2Cl)Cp2Cl", "what": "Oxidative addition in the gas: the metal inserts into the Si–Cl bond of SiH2Cl2.", "abbreviations": {"Cp": "cyclopentadienyl, C5H5"}, "about": "One reaction of two uncharged molecules in the gas. The first is a precursor for atomic layer or chemical vapour deposition, a fragment of one or the product of its earlier exchanges, and the other a co-reactant, etchant, by-product or radical that it may meet. Such reactions run where doses overlap, and are only analogues of those on a surface. The reaction was listed by rule, so the same pair may react faster in another way, and its molecules may never have been made. Each is taken as a monomer, though some, such as BH3 and many of Al's, dimerise. Formulas show which atoms are joined, and no multiple bonds.", "method": {"program": "PySCF 2.15.1, in Gaussian basis sets with density fitting. Elements beyond Kr have scalar-relativistic core potentials, and lighter ones no relativity.", "search": "The learned potential OrbMol-v2 searched each molecule's shapes, conformers and spins. It sought the path from random guesses with the bonds half made, and by drawing the free molecules together, and followed each saddle down on both sides. Isomers of one complex are taken to interconvert freely.", "structures": "The lowest few forms of each molecule and the lowest path's saddles were relaxed in ωB97X-D3(BJ), in def2-TZVP with def2-SVP on C and H. So were that path's intermediates, and the reactants' complex and the deepest one where the potential binds them by over 34 kJ/mol, in one whole spin. That functional also gave the harmonic vibrations (by finite differences), the dipoles, the Mayer bond orders and the Hirshfeld charges, whose free atoms are spherical, spin-restricted Hartree–Fock ones.", "energies": "Single points on those structures in def2-TZVPD, with no counterpoise correction. ωB97M-V is the main method, and each molecule has the spin that is lowest in it. Open shells are unrestricted, and so is a singlet saddle, pair's complex or molecule with a partly filled d shell, where ωB97X-D3(BJ) finds that lower. Those states were tested for stability only in that functional, from which the others start. The d⁰ molecules of Cr, Ru and Os were tested too, unless a doubt says otherwise, but are taken as open shells only where all four functionals prefer that by 8 kJ/mol or more, since exact exchange favours it. Other singlet molecules are restricted and untested. r²SCAN has no exact exchange, and usually puts barriers too low. Spin–orbit coupling is left out, but for the levels of free O, OH and halogen atoms, which are from separate first-order PBE0 runs in our DFT code.", "thermal_terms": "Ideal gases at 1 bar, of rigid rotors with unscaled harmonic vibrations, each in one conformer. The entropy of modes under about 100 cm⁻¹ is damped by Grimme's formula. All the methods share these terms.", "rates": "Transition-state theory from the free reactants over each saddle, with Eckart's tunnelling. That is in series with their meeting, as hard spheres 5 Å across, and with the products' parting, by detailed balance with such a meeting (or for a single product, with its falling apart at kT/h). They're forward rates, in the limit of high pressure, with any complex in a steady state. An error of 10 kJ/mol changes one eightfold at 300 °C. The shared entropies' error can be tenfold too, and isn't in the spread."}, "known_errors": ["Against measurements on small molecules, ωB97M-V missed three of our five marks. Its reaction enthalpies are off by 7 kJ/mol on average (8%) in 27 cases with no transition metal, which passed, and by 20 (24%) in 14 with one, which missed. Its 16 rates of abstraction are off threefold on average, which passed. Its 12 other rates are off twentyfold, and their changes between like cases by 106%, which missed. The worst are its only two of transition metals: Ti(NMe2)4 with NH3 is ten million times too slow, for no known reason, and Fe(CO)4 with H2, which changes spin, 20,000 times too fast. Its 20 activation energies are off by 7 kJ/mol (42%), which missed. In that order CCSD(T), which lacks that Ti case, is off by 6%, 16%, elevenfold, eightfold and 21%. Four more cases have no calculated rate. Nearly all the rates are of silanes and germanes, and none is of Mo, W, Ru, Rh or Ir, nor of an exchange between centres, a silylation, an addition to an oxo or a transfer of O.", "In 47 random cases with a rate, most of them small, a separate search from other random starts gave one over ten times higher in 1 (2%), by 300,000 times, and over ten times lower in 2.", "DFT refines only the potential's lowest saddle for a stage, unless that fails. "], "molecules": {"TaHCp2": {"spin": "triplet", "other_spins_over_it_kJ_mol": {"singlet, as one determinant that mixes spins (⟨S²⟩ is 1.00 in ωB97M-V), so the pure spin's gap can be twice this": {"ωB97M-V": 24.5, "PW6B95-D3(BJ)": 23.0, "PBE0-D3(BJ)": 22.8, "r²SCAN-D4": 19.1}}, "charges_e": ["Ta +0.24"], "dipole_D": 1.9, "symmetry_number": 2}, "SiH2Cl2": {"spin": "singlet", "reacting_bonds": ["Si–Cl 2.04 Å, order 1.18"], "charges_e": ["Si +0.35"], "dipole_D": 1.23, "symmetry_number": 2}, "TaH(SiH2Cl)Cp2Cl": {"spin": "singlet", "reacting_bonds": ["Ta–Si 2.53 Å, order 0.92", "Ta–Cl 2.49 Å, order 0.88"], "charges_e": ["Ta +0.33"], "dipole_D": 4.62, "symmetry_number": 1}}, "the_parted_bond_in_the_product": "Si–Cl 4.32 Å, order 0.00", "reaction_enthalpy_at_298_K_kJ_mol": {"ωB97M-V": -160.4, "PW6B95-D3(BJ)": -182.5, "PBE0-D3(BJ)": -171.8, "r²SCAN-D4": -157.2, "range": "25.3 kJ/mol, 15% of their mean size", "signs": "agree"}, "of_which_zero_point_kJ_mol": 14.5, "reaction_entropy_at_298_K_J_mol_K": -204.2, "ωB97M-V_reaction_free_energy_at_1_bar_kJ_mol": {"100 °C": -84.0, "200 °C": -63.4, "300 °C": -42.9, "400 °C": -22.5}, "paths": [{"whole_spin": "singlet", "tries": 88, "path": "The lowest found. A lower one may exist.", "stages": [{"no_barrier": "On the potential the free reactants can fall together into the product with no barrier. ωB97X-D3(BJ) single points at 23 places on that approach, from +30 to -206 kJ/mol over those molecules in their lowest spins, show none over 4 kJ/mol, though one between two of them wouldn't show, and that functional and basis tend to bind more than ωB97M-V does."}]}, {"whole_spin": "triplet", "tries": 232, "path": "The lowest found, which DFT didn't confirm whole, so it has no rate. A lower one may exist.", "stages": [{"no_saddle_in_DFT": "The potential has one between the reactants' complex and the product. DFT converged one from it, but its descents didn't reach those minima.", "electronic_energy_of_the_potentials_saddle_over_the_free_reactants_kJ_mol": {"ωB97M-V": 85.9, "PW6B95-D3(BJ)": 58.5, "PBE0-D3(BJ)": 66.9, "r²SCAN-D4": 70.4, "range": "27.4 kJ/mol, 39% of their mean size", "signs": "agree"}}], "lowest_complexes_found": [{"what": "the reactants' complex", "enthalpy_over_the_free_reactants_at_298_K_kJ_mol": {"ωB97M-V": -20.7, "PW6B95-D3(BJ)": -21.7, "PBE0-D3(BJ)": -22.0, "r²SCAN-D4": -15.0, "range": "7.0 kJ/mol, 35% of their mean size", "signs": "agree"}, "entropy_at_298_K_J_mol_K": -142.7, "parting": ["Si–Cl 2.05 Å, order 1.11"], "forming": ["Ta–Si 4.01 Å, order 0.06", "Ta–Cl 3.83 Å, order 0.03"], "charge_on_the_first_reactants_atoms_e": 0.07, "spin_on_them": 1.97}]}], "rates": {"whole_spin": "singlet", "no_saddle": "The methods enter only by the reaction's free energy, so their agreement says nothing of the rate's error.", "°C": [100, 200, 300, 400], "log10_rate_constant_cm3_per_molecule_and_s": {"hard spheres": [-9.6, -9.5, -9.5, -9.5]}, "ωB97M-V_log10_chance_per_collision": [0.0, 0.0, 0.0, 0.0], "ωB97M-V_limited_at_300_°C_by": "the reactants' meeting, so this is only a ceiling, and the need to line up can make the real rate far lower"}, "doubts": ["A single product has to lose its energy in collisions, so at a reactor's low pressure the rate can be far lower, or the product may fall apart in another way.", "An open 5d shell has strong spin–orbit coupling, which is left out, and can move these energies by tens of kJ/mol.", "Some of these results are doubtful; see the notes after them."], "notes_on_the_results": {"doubts": ["On the potential the triplet saddle's descent towards the products stops in a strained form, about 48 kJ/mol over them. The way between the two wasn't sought, so the barrier may be higher.", "The rate is the singlet path's, which the reactants in their lowest spins can reach only by a change of spin. That crossing wasn't calculated, and can make it far slower."]}, "run_times": ["search over shapes, conformers and spins, with the learned potential OrbMol-v2, 2 runs (5 to 22 atoms): 13 to 265 s each on 4 vCPUs (AMD EPYC, Intel Xeon).", "ωB97X-D3(BJ) relaxations and vibrations, and single points in four functionals, in PySCF (22 atoms): 4,456 s on 8 vCPUs (AMD EPYC).", "ωB97X-D3(BJ) relaxations and vibrations, and single points in four functionals, in PySCF (5 atoms): 66 s on 4 vCPUs (AMD EPYC).", "search over shapes, conformers and spins, with the learned potential OrbMol-v2 (27 atoms): 265 s on 16 vCPUs (AMD EPYC).", "ωB97X-D3(BJ) relaxations and vibrations, and single points in four functionals, in PySCF (27 atoms): 5,196 s on 16 vCPUs (AMD EPYC).", "search for a reaction's path, with the learned potential OrbMol-v2, 3 runs (27 atoms): 1,312 to 2,251 s each on 16 vCPUs (AMD EPYC).", "ωB97X-D3(BJ) single points along a path, in PySCF (27 atoms): 2,500 s on 16 vCPUs (AMD EPYC).", "a saddle search in PySCF, with no result as it passed its time limit: 60,004 s on 16 vCPUs (Intel Xeon).", "ωB97X-D3(BJ) saddle search and vibrations, and single points in four functionals, in PySCF (27 atoms): 37,251 s on 32 vCPUs (Intel Xeon).", "ωB97X-D3(BJ) relaxation of a complex, its vibrations, and single points in four functionals, in PySCF (27 atoms): 6,880 s on 16 vCPUs (AMD EPYC)."]}